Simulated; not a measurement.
{"material": "P6₃/mmc Hf(0001) on Cm AlGa₃N₄(010) [wurtzite (11-20)]", "family": "metals on semiconductors and insulators", "design": {"substrate": "AlGa3N4", "film": "Hf", "fit": 1}, "method": "One abrupt interface between two stoichiometric slabs in vacuum, at 0 K, with the film strained to the substrate. Indices are on the axes of each space group's standard setting. Each crystal was relaxed beforehand in r²SCAN+rVV10 in VASP. The learned potential PET-MAD ranked its faces and endings, and with D3 chose the arrangement, and but for magnetic metals and some other magnets set the film's thinning and inner displacements and each slab's far face, which DFT holds as they are. r²SCAN+rVV10 in our DFT code (PAW, 480 eV, dipole correction) relaxed up to 6 Å on each side of the interface, and the same atoms of each slab alone, for up to three pairs of endings. The values are those of the pair with the highest work of separation less the cost of its two cuts, which is the potential's less what the bare slabs gain in DFT. Band edges are those of the unstrained bulk crystals in HSE06, plus any spin–orbit shift from r²SCAN in VASP, lined up by the atoms' potentials in each slab's middle, and followed to the interface along any field there.", "check_against_measurements": {"summary": "The barriers were compared with published measurements on 249 pairs, whatever face was measured and with a pair's two barriers related by its measured gap, and were 0.45 eV off for electrons and 0.53 for holes (root mean square), with the largest misses on wide gaps. Their differences between two substrates under one metal beat predicting none, though for electrons only narrowly without the gaps of over 5 eV, but those between two metals on one substrate didn't: they were 0.44 eV off against 0.38, though 70% of those measured at 0.2 eV or more had the right sign. The works were compared with those of 62 pairs, mostly from liquid drops on ceramics or glass and then raised by 28% (the median by which the solid metals' calculated surface energies exceed their liquids' measured surface tensions), and were 0.76 J/m² too high on average, most of all on nitrides, SiC and diamond, and their differences were worse than predicting none (1.04 against 0.54 J/m²). The dipole is unchecked. Where two metals' barriers were calculated to differ by 0.65 eV or more, the measured difference was typically a third of that, so a ranking of metals is the calculation's, and may not hold in real contacts. The 25 electron barriers that were calculated at 0.6 eV or less, with 1.5 eV or more for holes, were 0.5 eV too low on average. About a fifth of the library was added after this comparison: most of its magnets, ordered alloys and semimetals, every crystal of over 24 atoms, and those with Pr, Nd or a noble gas. Eleven electron barriers with those metals, seven of them Cr's, were then 0.77 eV off, or 0.43 without Cr on BN, which was 2.2 eV too low. Three more were stopped unfinished.", "properties": {"electron barrier": {"bar": "missed, with an error in a change of substrate of 0.63 eV, against a bar of 0.40 and 1.31 for predicting no change", "least_change_taken_as_resolved": "0.65 eV"}, "hole barrier": {"bar": "missed, with an error in a change of substrate of 0.80 eV, against a bar of 0.40 and 1.71 for predicting no change", "least_change_taken_as_resolved": "0.8 eV"}}, "failed": {"a barrier's change between two metals on one substrate": "an error of 0.44 eV, against a bar of 0.40 and 0.38 for predicting no change", "work of separation": "an error in a change of 1.04 J/m², against a bar of 0.45 and 0.54 for predicting no change"}}, "known_limit": "Against measurements of liquid metals on crystals with a gap, this method's works of separation did worse than predicting no change. They are those of ideal, clean faces, and can be many times the measured ones, above all on diamond, SiC and nitrides. Our DFT code often warns that a k-mesh, which is shifted off Γ, lacks the crystal's symmetry. For 107 bulk crystals with that warning, the HSE06 gaps were within 0.1 eV of VASP's. Its effect on the slabs is untested.", "warnings": ["AlGa₃N₄ is a small ordered cell, which stands for a crystal whose mixed atoms are usually disordered. Its gap and band edges may differ from a random one's by a few tenths of an eV.", "Nothing tests how far the two crystals would react in time, or whether this interface could be grown. Other faces, endings or oxygen contents can give very different values."], "substrate": {"formula": "AlGa3N4", "space_group": "Cm", "lattice_lengths_A": [11.642, 3.161, 5.475], "face": "(010)", "cells_in_the_ending": 1, "outer_planes_before_relaxing": "AlGa₃N₄, AlGa₃N₄ at 1.6 Å", "on_the_relaxed_bare_face": "each element's outermost atom lies at a depth of 0.0 Å for N, 0.2 Å for Ga and 0.3 Å for Al", "hse06_gap_eV": 3.73, "r2scan_rvv10_gap_without_spin_orbit_coupling_eV": 2.87, "spin_orbit_coupling_included": true, "bare_ionisation_energy_eV": 6.68, "bare_electron_affinity_eV": 2.95}, "film": {"formula": "Hf", "space_group": "P6_3/mmc", "lattice_lengths_A": [3.183, 3.183, 5.022], "face": "(0001)", "cells_in_the_ending": 1, "outer_planes_before_relaxing": "Hf, Hf at 2.5 Å", "note": "The lattice lengths are the unstrained crystal's, and the bare levels the strained film's.", "bare_work_function_eV": 4.63}, "fit": "13 cells of Hf(0001) on 2 of AlGa₃N₄(010), with [2-750] along [001], in 112.5 Å² and 257 atoms; the film is strained by +3.4% and −4.6% in the plane and −0.2% along its normal", "values": {"electron_barrier_eV": 0.88, "hole_barrier_eV": 2.85, "work_of_separation_J_per_m2": 3.15, "shortest_distance_across_A": 2.13, "interface_dipole_eV": 0.79}, "standard_errors": {}, "definitions": {"electron_barrier_eV": "The substrate's conduction edge less the Fermi level.", "hole_barrier_eV": "The Fermi level less the substrate's valence edge.", "work_of_separation_J_per_m2": "The energy to part the interface into two relaxed slabs, with the film still strained.", "shortest_distance_across_A": "The shortest distance between an atom of the substrate and one of the film.", "interface_dipole_eV": "How far joining raises the film's levels against the substrate's, from where a common vacuum level puts them."}, "search": ["the learned potential PET-MAD, with D3's dispersion, relaxed 32 placings, and has a work of separation of 3.16 J/m² for this one", "AlGa₃N₄ ends, before relaxing and in one cell of its face, in AlGa₃N₄, AlGa₃N₄ at 1.6 Å", "Hf ends, before relaxing and in one cell of its face, in Hf, Hf at 2.5 Å", "AlGa₃N₄'s indices are on its ordered cell's axes, and its (010) is the (11-20) face of its parent wurtzite"], "other_endings": [], "bonding": "shortest distance across 2.13 Å (Hf–N, the film's atom first); contacts within 1.17 times their covalent radii and 0.7 Å of both atoms' shortest: Hf–N 15.1 per nm² at 2.13–2.82 Å, Hf–Ga 13.3 per nm² at 2.57–3.07 Å, Hf–Al 3.6 per nm² at 2.63–3.29 Å", "structure": {"cell_A": [[-10.951, 0.0, 0.0], [-5.476, -10.274, 0.0], [0.0, 0.0, 43.2]], "symbols": "Ga Ga Ga Al N N N N Ga Ga Ga Al N N N N Ga Ga Ga Al N N N N Ga Ga Ga Al N N N N Ga Ga Ga Al N N N N Ga Ga Ga Al N N N N Ga Ga Ga Al N N N N Ga Ga Ga Al N N N N Ga Ga Ga Al N N N N Ga Ga Ga Al N N N N Ga Ga Ga Al N N N N Ga Ga Ga Al N N N N Ga Ga Ga Al N N N N Ga Ga Ga Al N N N N Ga Ga Ga Al N N N N Ga Ga Ga Al N N N N Ga Ga Ga Al N N N N Ga Ga Ga Al N N N N Ga Ga Ga Al N N N N Ga Ga Ga Al N N N N Ga Ga Ga Al N N N N Ga Ga Ga Al N N N N Ga Ga Ga Al N N N N Ga Ga Ga Al N N N N Hf Hf Hf Hf Hf Hf Hf Hf Hf Hf Hf Hf Hf Hf Hf Hf Hf Hf Hf Hf Hf Hf Hf Hf Hf Hf Hf Hf Hf Hf Hf Hf Hf Hf Hf Hf Hf Hf Hf Hf Hf Hf Hf Hf Hf Hf Hf Hf Hf Hf Hf Hf Hf Hf Hf Hf Hf Hf Hf Hf Hf Hf Hf Hf Hf", "substrate_atoms": 192, "positions_from_the_learned_potential_A": [[-8.41, -5.25, 7.11], [-9.87, -7.83, 7.13], [-2.92, -0.1, 7.12], [-9.86, -2.66, 7.15], [-8.2, -7.06, 6.97], [-10.07, -9.63, 6.86], [-8.24, -1.91, 6.92], [-10.05, -4.42, 6.91], [-10.98, -10.27, 8.43], [-7.28, -2.55, 8.44], [-10.97, -5.12, 8.43], [-7.29, -7.69, 8.47], [-10.92, -1.95, 8.5], [-7.3, -4.49, 8.47], [-5.52, -7.07, 8.48], [-7.31, -9.58, 8.47], [-8.22, -5.14, 10.08], [-10.03, -7.69, 10.09], [-8.21, -10.26, 10.09], [-10.03, -2.56, 10.09], [-8.17, -7.1, 10.07], [-10.05, -9.64, 10.05], [-8.24, -1.94, 10.07], [-10.04, -4.46, 10.06], [-5.48, -0.0, 11.65], [-7.3, -2.56, 11.65], [-10.94, -5.12, 11.65], [-7.3, -7.69, 11.65], [-10.91, -1.96, 11.65], [-7.3, -4.5, 11.65], [-5.51, -7.07, 11.65], [-7.29, -9.58, 11.65], [-8.21, -5.14, 13.23], [-10.04, -7.69, 13.23], [-8.2, -10.25, 13.23], [-10.04, -2.55, 13.23], [-8.17, -7.1, 13.23], [-10.04, -9.64, 13.23], [-8.25, -1.93, 13.23], [-10.03, -4.45, 13.23], [-5.48, -0.0, 14.81], [-7.3, -2.56, 14.81], [-10.94, -5.12, 14.81], [-7.3, -7.69, 14.81], [-10.91, -1.96, 14.81], [-7.3, -4.5, 14.81], [-5.51, -7.07, 14.81], [-7.29, -9.58, 14.81], [-8.21, -5.14, 16.39], [-10.04, -7.69, 16.39], [-8.2, -10.25, 16.39], [-10.04, -2.55, 16.39], [-8.17, -7.1, 16.39], [-10.04, -9.64, 16.39], [-8.25, -1.93, 16.39], [-10.03, -4.45, 16.39], [-5.48, -0.0, 17.97], [-7.3, -2.56, 17.97], [-10.94, -5.12, 17.97], [-7.3, -7.69, 17.97], [-10.91, -1.96, 17.97], [-7.3, -4.5, 17.97], [-5.51, -7.07, 17.97], [-7.29, -9.58, 17.97], [-8.2, -5.14, 19.55], [-10.04, -7.69, 19.56], [-8.22, -10.26, 19.51], [-10.03, -2.57, 19.49], [-8.18, -7.09, 19.55], [-10.05, -9.63, 19.56], [-8.25, -1.93, 19.55], [-10.02, -4.46, 19.55], [-5.5, -0.01, 21.11], [-7.26, -2.59, 21.07], [-10.93, -5.13, 21.12], [-7.3, -7.71, 21.08], [-10.96, -1.93, 21.01], [-7.27, -4.53, 21.16], [-5.5, -7.08, 21.16], [-7.32, -9.59, 21.09], [-8.16, -5.2, 22.75], [-10.07, -7.69, 22.82], [-2.81, -0.01, 22.61], [-9.97, -2.51, 22.44], [-8.18, -7.15, 22.68], [-10.11, -9.64, 22.73], [-8.21, -1.92, 22.61], [-9.91, -4.4, 22.59], [-11.0, -10.14, 24.35], [-7.56, -2.68, 24.23], [-10.7, -4.19, 24.3], [-7.2, -7.91, 24.07], [-10.93, -2.13, 23.99], [-7.23, -4.66, 24.46], [-5.42, -7.26, 24.38], [-7.2, -9.77, 24.08], [-2.94, -5.25, 7.11], [-4.39, -7.83, 7.13], [-8.39, -0.1, 7.12], [-4.38, -2.66, 7.15], [-13.67, -7.06, 6.97], [-15.55, -9.63, 6.86], [-2.76, -1.91, 6.92], [-4.57, -4.42, 6.91], [-5.5, -10.27, 8.43], [-1.81, -2.55, 8.44], [-5.49, -5.12, 8.43], [-12.76, -7.69, 8.47], [-5.44, -1.95, 8.5], [-12.78, -4.49, 8.47], [-10.99, -7.07, 8.48], [-12.78, -9.58, 8.47], [-2.75, -5.14, 10.08], [-4.56, -7.69, 10.09], [-13.69, -10.26, 10.09], [-4.55, -2.56, 10.09], [-13.64, -7.1, 10.07], [-15.53, -9.64, 10.05], [-2.76, -1.94, 10.07], [-4.57, -4.46, 10.06], [-10.95, -0.0, 11.65], [-1.82, -2.56, 11.65], [-5.47, -5.12, 11.65], [-12.77, -7.69, 11.65], [-5.43, -1.96, 11.65], [-12.78, -4.5, 11.65], [-10.99, -7.07, 11.65], [-12.77, -9.58, 11.65], [-13.69, -5.14, 13.23], [-4.56, -7.69, 13.23], [-13.68, -10.25, 13.23], [-4.56, -2.55, 13.23], [-13.65, -7.1, 13.23], [-15.51, -9.64, 13.23], [-2.77, -1.93, 13.23], [-4.56, -4.45, 13.23], [-10.95, -0.0, 14.81], [-1.82, -2.56, 14.81], [-5.47, -5.12, 14.81], [-12.77, -7.69, 14.81], [-5.43, -1.96, 14.81], [-12.78, -4.5, 14.81], [-10.99, -7.07, 14.81], [-12.77, -9.58, 14.81], [-13.69, -5.14, 16.39], [-4.56, -7.69, 16.39], [-13.68, -10.25, 16.39], [-4.56, -2.55, 16.39], [-13.65, -7.1, 16.39], [-15.51, -9.64, 16.39], [-2.77, -1.93, 16.39], [-4.56, -4.45, 16.39], [-10.95, -0.0, 17.97], [-1.82, -2.56, 17.97], [-5.47, -5.12, 17.97], [-12.77, -7.69, 17.97], [-5.43, -1.96, 17.97], [-12.78, -4.5, 17.97], [-10.99, -7.07, 17.97], [-12.77, -9.58, 17.97], [-13.67, -5.12, 19.57], [-4.55, -7.68, 19.53], [-13.68, -10.25, 19.55], [-4.57, -2.55, 19.56], [-13.63, -7.08, 19.56], [-15.5, -9.61, 19.52], [-2.79, -1.94, 19.55], [-4.54, -4.45, 19.56], [-5.5, -10.26, 21.04], [-1.85, -2.56, 21.11], [-5.43, -5.13, 21.11], [-12.76, -7.67, 21.12], [-5.44, -1.96, 21.18], [-12.76, -4.5, 21.22], [-10.97, -7.07, 21.21], [-12.77, -9.57, 21.16], [-13.62, -5.05, 22.87], [-4.51, -7.73, 22.69], [-13.64, -10.25, 22.74], [-4.66, -2.54, 22.82], [-13.63, -7.04, 22.7], [-15.46, -9.66, 22.59], [-2.88, -1.95, 22.67], [-4.53, -4.44, 22.71], [-10.82, -0.12, 24.1], [-1.94, -2.26, 24.29], [-5.33, -5.24, 24.23], [-12.8, -7.62, 24.23], [-5.63, -1.96, 24.54], [-12.77, -4.5, 24.64], [-10.94, -7.33, 24.67], [-12.97, -9.56, 24.5], [-11.36, -5.23, 36.34], [-11.01, -7.01, 33.92], [-11.38, -5.28, 31.36], [-10.96, -7.04, 28.87], [-11.52, -5.64, 26.27], [-12.2, -8.39, 36.34], [-11.85, -10.17, 33.92], [-12.22, -8.45, 31.36], [-11.81, -10.26, 28.93], [-12.01, -8.63, 26.52], [-7.57, -1.28, 36.34], [-7.22, -3.06, 33.92], [-7.59, -1.33, 31.36], [-7.31, -3.05, 28.76], [-7.48, -1.09, 26.33], [-3.36, -6.02, 36.34], [-13.96, -7.8, 33.92], [-3.38, -6.08, 31.36], [-13.96, -7.8, 28.78], [-3.47, -5.98, 26.28], [-15.15, -9.18, 36.34], [-9.33, -0.69, 33.92], [-15.17, -9.24, 31.36], [-9.32, -0.61, 28.76], [-15.04, -9.06, 26.19], [-10.52, -2.07, 36.34], [-10.17, -3.85, 33.92], [-10.53, -2.12, 31.36], [-10.31, -3.81, 28.76], [-10.36, -1.96, 26.12], [-6.31, -6.81, 36.34], [-5.96, -8.59, 33.92], [-6.32, -6.87, 31.36], [-5.93, -8.57, 28.78], [-6.38, -6.76, 26.38], [-7.15, -9.97, 36.34], [-1.32, -1.48, 33.92], [-7.17, -10.03, 31.36], [-1.33, -1.4, 28.85], [-7.15, -9.98, 26.17], [-2.52, -2.86, 36.34], [-13.12, -4.64, 33.92], [-2.53, -2.91, 31.36], [-13.12, -4.82, 28.93], [-2.45, -3.19, 26.68], [-9.26, -7.6, 36.34], [-8.91, -9.38, 33.92], [-9.27, -7.66, 31.36], [-8.88, -9.33, 28.81], [-9.34, -7.73, 26.17], [-4.62, -0.49, 36.34], [-4.27, -2.27, 33.92], [-4.64, -0.54, 31.36], [-4.29, -2.35, 28.94], [-4.4, -0.81, 26.54], [-5.47, -3.65, 36.34], [-5.11, -5.43, 33.92], [-5.48, -3.7, 31.36], [-5.13, -5.4, 28.83], [-5.5, -3.57, 26.32], [-8.41, -4.44, 36.34], [-8.06, -6.22, 33.92], [-8.43, -4.49, 31.36], [-8.13, -6.18, 28.78], [-8.53, -4.46, 26.24]], "relaxed_positions_A": [[-8.41, -5.25, 7.11], [-9.87, -7.83, 7.13], [-2.92, -0.1, 7.12], [-9.86, -2.66, 7.15], [-8.2, -7.06, 6.97], [-10.07, -9.63, 6.86], [-8.24, -1.91, 6.92], [-10.05, -4.42, 6.91], [-10.98, -10.27, 8.43], [-7.28, -2.55, 8.44], [-10.97, -5.12, 8.43], [-7.29, -7.69, 8.47], [-10.92, -1.95, 8.5], [-7.3, -4.49, 8.47], [-5.52, -7.07, 8.48], [-7.31, -9.58, 8.47], [-8.22, -5.14, 10.08], [-10.03, -7.69, 10.09], [-8.21, -10.26, 10.09], [-10.03, -2.56, 10.09], [-8.17, -7.1, 10.07], [-10.05, -9.64, 10.05], [-8.24, -1.94, 10.07], [-10.04, -4.46, 10.06], [-5.48, -0.0, 11.65], [-7.3, -2.56, 11.65], [-10.94, -5.12, 11.65], [-7.3, -7.69, 11.65], [-10.91, -1.96, 11.65], [-7.3, -4.5, 11.65], [-5.51, -7.07, 11.65], [-7.29, -9.58, 11.65], [-8.21, -5.14, 13.23], [-10.04, -7.69, 13.23], [-8.2, -10.25, 13.23], [-10.04, -2.55, 13.23], [-8.17, -7.1, 13.23], [-10.04, -9.64, 13.23], [-8.25, -1.93, 13.23], [-10.03, -4.45, 13.23], [-5.48, -0.0, 14.81], [-7.3, -2.56, 14.81], [-10.94, -5.12, 14.81], [-7.3, -7.69, 14.81], [-10.91, -1.96, 14.81], [-7.3, -4.5, 14.81], [-5.51, -7.07, 14.81], [-7.29, -9.58, 14.81], [-8.21, -5.14, 16.39], [-10.04, -7.69, 16.39], [-8.2, -10.25, 16.39], [-10.04, -2.55, 16.39], [-8.17, -7.1, 16.39], [-10.04, -9.64, 16.39], [-8.25, -1.93, 16.39], [-10.03, -4.45, 16.39], [-5.48, -0.0, 17.97], [-7.3, -2.56, 17.97], [-10.94, -5.12, 17.97], [-7.3, -7.69, 17.97], [-10.91, -1.96, 17.97], [-7.3, -4.5, 17.97], [-5.51, -7.07, 17.97], [-7.29, -9.58, 17.97], [-8.2, -5.14, 19.56], [-10.04, -7.69, 19.58], [-8.23, -10.26, 19.52], [-10.03, -2.56, 19.51], [-8.18, -7.09, 19.54], [-10.05, -9.63, 19.55], [-8.25, -1.93, 19.54], [-10.03, -4.46, 19.54], [-5.5, -0.01, 21.13], [-7.27, -2.58, 21.09], [-10.93, -5.12, 21.14], [-7.3, -7.69, 21.09], [-10.96, -1.92, 21.02], [-7.26, -4.53, 21.15], [-5.5, -7.08, 21.15], [-7.32, -9.59, 21.08], [-8.16, -5.19, 22.76], [-10.08, -7.67, 22.86], [-2.82, 0.02, 22.61], [-9.99, -2.5, 22.49], [-8.2, -7.14, 22.67], [-10.11, -9.63, 22.72], [-8.23, -1.91, 22.61], [-9.92, -4.38, 22.59], [-10.96, -10.17, 24.37], [-7.55, -2.67, 24.26], [-10.68, -4.22, 24.34], [-7.23, -7.89, 24.1], [-10.98, -2.11, 24.03], [-7.23, -4.64, 24.42], [-5.44, -7.23, 24.36], [-7.22, -9.77, 24.1], [-2.94, -5.25, 7.11], [-4.39, -7.83, 7.13], [-8.39, -0.1, 7.12], [-4.38, -2.66, 7.15], [-13.67, -7.06, 6.97], [-15.55, -9.63, 6.86], [-2.76, -1.91, 6.92], [-4.57, -4.42, 6.91], [-5.5, -10.27, 8.43], [-1.81, -2.55, 8.44], [-5.49, -5.12, 8.43], [-12.76, -7.69, 8.47], [-5.44, -1.95, 8.5], [-12.78, -4.49, 8.47], [-10.99, -7.07, 8.48], [-12.78, -9.58, 8.47], [-2.75, -5.14, 10.08], [-4.56, -7.69, 10.09], [-13.69, -10.26, 10.09], [-4.55, -2.56, 10.09], [-13.64, -7.1, 10.07], [-15.53, -9.64, 10.05], [-2.76, -1.94, 10.07], [-4.57, -4.46, 10.06], [-10.95, -0.0, 11.65], [-1.82, -2.56, 11.65], [-5.47, -5.12, 11.65], [-12.77, -7.69, 11.65], [-5.43, -1.96, 11.65], [-12.78, -4.5, 11.65], [-10.99, -7.07, 11.65], [-12.77, -9.58, 11.65], [-13.69, -5.14, 13.23], [-4.56, -7.69, 13.23], [-13.68, -10.25, 13.23], [-4.56, -2.55, 13.23], [-13.65, -7.1, 13.23], [-15.51, -9.64, 13.23], [-2.77, -1.93, 13.23], [-4.56, -4.45, 13.23], [-10.95, -0.0, 14.81], [-1.82, -2.56, 14.81], [-5.47, -5.12, 14.81], [-12.77, -7.69, 14.81], [-5.43, -1.96, 14.81], [-12.78, -4.5, 14.81], [-10.99, -7.07, 14.81], [-12.77, -9.58, 14.81], [-13.69, -5.14, 16.39], [-4.56, -7.69, 16.39], [-13.68, -10.25, 16.39], [-4.56, -2.55, 16.39], [-13.65, -7.1, 16.39], [-15.51, -9.64, 16.39], [-2.77, -1.93, 16.39], [-4.56, -4.45, 16.39], [-10.95, -0.0, 17.97], [-1.82, -2.56, 17.97], [-5.47, -5.12, 17.97], [-12.77, -7.69, 17.97], [-5.43, -1.96, 17.97], [-12.78, -4.5, 17.97], [-10.99, -7.07, 17.97], [-12.77, -9.58, 17.97], [-13.67, -5.12, 19.59], [-4.55, -7.68, 19.55], [-13.68, -10.25, 19.56], [-4.57, -2.55, 19.57], [-13.64, -7.08, 19.56], [-15.5, -9.62, 19.52], [-2.78, -1.94, 19.54], [-4.54, -4.45, 19.55], [-5.5, -10.26, 21.06], [-1.85, -2.56, 21.12], [-5.43, -5.13, 21.13], [-12.76, -7.67, 21.13], [-5.44, -1.97, 21.17], [-12.76, -4.49, 21.2], [-10.97, -7.06, 21.2], [-12.77, -9.57, 21.15], [-13.6, -5.05, 22.89], [-4.52, -7.72, 22.71], [-13.63, -10.25, 22.77], [-4.66, -2.55, 22.83], [-13.63, -7.04, 22.69], [-15.46, -9.65, 22.59], [-2.88, -1.92, 22.64], [-4.51, -4.45, 22.69], [-10.8, -0.09, 24.15], [-2.0, -2.14, 24.32], [-5.29, -5.22, 24.26], [-12.81, -7.61, 24.25], [-5.59, -1.99, 24.52], [-12.74, -4.57, 24.66], [-10.95, -7.34, 24.67], [-12.96, -9.57, 24.5], [-11.3, -5.25, 36.33], [-10.95, -7.03, 33.91], [-11.32, -5.3, 31.36], [-10.94, -7.06, 28.89], [-11.49, -5.62, 26.33], [-12.14, -8.41, 36.33], [-11.79, -10.19, 33.91], [-12.16, -8.46, 31.36], [-11.76, -10.3, 28.92], [-11.98, -8.64, 26.52], [-7.51, -1.29, 36.33], [-7.16, -3.07, 33.91], [-7.53, -1.35, 31.36], [-7.27, -3.05, 28.74], [-7.5, -1.09, 26.35], [-3.3, -6.04, 36.33], [-13.9, -7.82, 33.91], [-3.31, -6.09, 31.36], [-13.94, -7.82, 28.75], [-3.4, -5.94, 26.31], [-15.09, -9.2, 36.33], [-9.27, -0.7, 33.91], [-15.11, -9.25, 31.36], [-9.29, -0.59, 28.75], [-15.06, -9.01, 26.2], [-10.46, -2.08, 36.33], [-10.11, -3.86, 33.91], [-10.47, -2.14, 31.36], [-10.26, -3.8, 28.75], [-10.41, -1.94, 26.17], [-6.25, -6.83, 36.33], [-5.9, -8.61, 33.91], [-6.26, -6.88, 31.36], [-5.89, -8.58, 28.76], [-6.37, -6.77, 26.39], [-7.09, -9.99, 36.33], [-1.26, -1.49, 33.91], [-7.1, -10.04, 31.36], [-1.3, -1.39, 28.81], [-7.15, -9.91, 26.22], [-2.46, -2.88, 36.33], [-13.06, -4.66, 33.91], [-2.47, -2.93, 31.36], [-13.09, -4.85, 28.94], [-2.42, -3.18, 26.65], [-9.2, -7.62, 36.33], [-8.84, -9.4, 33.91], [-9.21, -7.67, 31.36], [-8.84, -9.3, 28.79], [-9.33, -7.7, 26.2], [-4.56, -0.5, 36.33], [-4.21, -2.28, 33.91], [-4.58, -0.56, 31.36], [-4.24, -2.41, 28.94], [-4.4, -0.78, 26.59], [-5.4, -3.67, 36.33], [-5.05, -5.45, 33.91], [-5.42, -3.72, 31.36], [-5.1, -5.41, 28.8], [-5.46, -3.54, 26.32], [-8.35, -4.46, 36.33], [-8.0, -6.24, 33.91], [-8.37, -4.51, 31.36], [-8.12, -6.18, 28.76], [-8.52, -4.45, 26.23]], "largest_force_eV_per_A": 0.055}, "run_times": ["structure search with the learned potential PET-MAD and D3 (257 atoms): 480 s on 16 vCPUs (Intel Xeon).", "r²SCAN+rVV10 potentials and edges of a bulk crystal in our DFT code (8 atoms): 8 s on 16 vCPUs (Intel Xeon).", "HSE06 band edges of a bulk crystal in our DFT code (8 atoms): 14 s on 16 vCPUs (Intel Xeon).", "r²SCAN+rVV10 relaxation of a slab in our DFT code, 3 runs (65 to 257 atoms): 191 to 1,592 s each on 16 vCPUs (AMD EPYC).", "r²SCAN+rVV10 single point of a slab in our DFT code (257 atoms): 721 s on 60 vCPUs (Intel Xeon).", "r²SCAN+rVV10 single point of a slab in our DFT code, 2 runs (65 to 192 atoms): 224 to 240 s each on 16 vCPUs (AMD EPYC)."]}